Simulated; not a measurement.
{"formula": "Rb2B2P2O9", "space_group": "P-1", "property": "effective masses", "method": {"name": "r²SCAN without spin–orbit coupling or phonons, as the bare bands' conductivity masses, averaged over each edge's carriers at 300 K", "program": "The DFT code and BoltzTraP2 26.3.1", "known_error": "We have no test on bands as narrow as its holes', whose masses depend strongly on the functional, and whose real carriers often hop as small polarons, while in our tests the electrons' masses of 12 semiconductors were 8% off HSE06's."}, "notes": ["A carrier's mass is the harmonic mean over directions.", "The distance to the next band is the least at one k-point, among the states within 0.1 eV of the edge.", "Coordinates of k are in the reciprocal axes of the conventional cell.", "The remaining notes are on the crystal's structure and ground state.", "The gap in r²SCAN is typically 20 to 30% too narrow, by our tests."], "values": {"electron_mass_mₑ": 0.52, "electron_masses_by_direction_mₑ": {"at 19° from the normal to the ac plane": 0.47, "at 18° from c": 0.54, "at 12° from a": 0.56}, "electron_density_of_states_mass_mₑ": 0.52, "effective_density_of_conduction_states_at_300_K_per_cm3": 9.3e+18, "conduction_bottom_at": "Γ", "distance_to_the_next_conduction_band_eV": 1.98, "hole_mass_mₑ": 7.7, "hole_masses_by_direction_mₑ": {"at 5° from b": 4.6, "at 19° from the normal to the bc plane": 6.6, "at 2° from the normal to the ab plane": 47}, "hole_density_of_states_mass_mₑ": 14, "effective_density_of_valence_states_at_300_K_per_cm3": 1.3e+21, "valence_top_at": "zone-boundary point k = (0.5, −0.5, 0)", "distance_to_the_next_valence_band_eV": 0.07}, "structure": {"cell": {"a": 4.49, "b": 6.31, "c": 7.71, "alpha": 94.3, "beta": 106.47, "gamma": 108.59}, "sites": [["Rb", "2i", 0.2251, 0.7901, 0.6513], ["B", "2i", 0.1535, 0.22, 0.9769], ["P", "2i", 0.3728, 0.6463, 0.2036], ["O", "1a", 0, 0, 0], ["O", "2i", 0.0513, 0.7043, 0.1755], ["O", "2i", 0.259, 0.3821, 0.1549], ["O", "2i", 0.4123, 0.272, 0.6006], ["O", "2i", 0.4688, 0.2405, 0.9364]], "relaxed_in": "r²SCAN", "starting_structure": "a guess, made by putting other elements into another crystal's structure, and relaxing or resizing it with learned potentials"}, "ground_state": {"method": "r²SCAN", "program": "dft", "energy_above_hull_meV_per_atom": 0, "magnetic_order": "none"}, "run_times": {"this_property": ["r²SCAN single point with band energies, 5 runs (15 atoms, 60 k-points): from 6 s (bands at 158 k-points) to 17 s (bands at 320 k-points) on 16 vCPUs, summing to 52 s.", "r²SCAN single point with band energies (15 atoms, 60 k-points, bands at 1 k-point): 11 s on 4 vCPUs (Intel Xeon).", "BoltzTraP2, band interpolation and Boltzmann transport (15 atoms, 5 bands, 692 irreducible k-points): 12 s on 4 vCPUs (AMD EPYC).", "Together these used 15 vCPU-minutes."]}}